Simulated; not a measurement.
{"formula": "Ag2As2O7", "space_group": "C2/c", "property": "orbital make-up of the electronic states", "method": {"name": "r²SCAN, with Löwdin's projections of the states", "program": "our DFT code", "known_error": "In our tests on 61 crystals, our DFT code and VASP agreed within 0.05 eV on a centre and 1 point on a share nine times in ten, but another choice of orbitals often changes a share by 10 to 60% of itself, and typically moves a centre by 0.1 eV, or by 0.3 for an early metal's d and 0.7 for a metal's p."}, "notes": ["Our DFT code projects the states on free atoms' orbitals, made orthogonal by Löwdin's method, and our own script averages over energy, so counts and shares are approximate.", "A shell's centre is the mean energy of the middle 80% of its filled states, over all its element's atoms, and its marks are the means around their 10% and 90% points. Its count includes its share of the bonds, so a formally empty shell has one too.", "What a shell has below the lowest energy that is counted, as in the 2s bands of N, O and F, is left out, so its count can be short.", "Energies are from the valence-band top, and states are counted down to −12 eV, or −17 for As 4s. A shell may have gaps between its marks, so its centre is a mean and needn't be a level. Weight in a distant band can pull a mark far out, and the centre too.", "The shares of the highest filled and the lowest empty state are means over any states that are degenerate with them. Those within 0.3 eV can differ, since a flatter band nearby can outweigh that state.", "The rest of the states lies in shells that aren't named, such as most elements' outer s, or in no orbital, as between the atoms. Most metals' empty p shells aren't projected on, so their neighbours' counts and shares take in part of that weight.", "The remaining notes are on the crystal's structure and ground state.", "r²SCAN can choose the wrong magnetic order, or give one to a crystal that really has none."], "caution": "The crystal's structure or ground state is in some doubt; see the notes after the results.", "values": {"filled_shells": {"Ag 4d": {"electrons_per_atom": 9.4, "centre_eV": -2.78, "lower_mark_eV": -5.1, "upper_mark_eV": -1.0}, "As 4s": {"electrons_per_atom": 0.5, "centre_eV": -9.52, "lower_mark_eV": -10.7, "upper_mark_eV": -5.6}, "As 4p": {"electrons_per_atom": 1.2, "centre_eV": -5.5, "lower_mark_eV": -7.9, "upper_mark_eV": -2.4}, "O 2p": {"electrons_per_atom": 5.0, "centre_eV": -3.37, "lower_mark_eV": -7.0, "upper_mark_eV": -1.1}}, "shares_within_0.3_eV_of_the_valence_band_top_percent": {"O 2p": 54, "Ag 4d": 39, "As 4p": 1, "the rest": 5}, "shares_within_0.3_eV_of_the_conduction_band_bottom_percent": {"Ag 4d": 47, "O 2p": 46, "As 4p": 2, "As 4s": 1, "the rest": 5}, "shares_of_the_highest_filled_state_percent": {"O 2p": 55, "Ag 4d": 40, "As 4p": 1, "the rest": 4}, "shares_of_the_lowest_empty_state_percent": {"Ag 4d": 47, "O 2p": 43, "As 4p": 2, "As 4s": 1, "the rest": 7}}, "structure": {"cell": {"a": 7.799, "b": 8.917, "c": 10.066, "beta": 114.62}, "sites": [["Ag", "8f", 0.2151, 0.057, 0.4909], ["As", "8f", 0.2228, 0.2553, 0.7886], ["O", "4e", 0, 0.666, 0.25], ["O", "8f", 0.1315, 0.1336, 0.0792], ["O", "8f", 0.2374, 0.0731, 0.8269], ["O", "8f", 0.2478, 0.2446, 0.3702]], "relaxed_in": "r²SCAN", "starting_structure": "a guess, made by putting other elements into another crystal's structure, and relaxing or resizing it with learned potentials"}, "ground_state": {"method": "r²SCAN", "program": "our DFT code", "energy_above_hull_meV_per_atom": 48, "magnetic_order": "antiferromagnetic"}, "notes_on_the_results": {"notes": ["The remaining notes are on the crystal's structure and ground state.", "Without a U, the gap in r²SCAN of a compound with moments on an open d shell can be several times too narrow."]}, "run_times": {"this_property": ["Our DFT code, r²SCAN single point with density of states (44 atoms, 4×4×4 k-mesh, 336-point k-mesh for the density of states, spin-polarised): 5.4 min on 16 vCPUs (AMD EPYC)."]}}